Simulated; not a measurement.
{"formula": "Sr7CaPt2O12", "space_group": "R32", "property": "orbital make-up of the electronic states", "method": {"name": "r²SCAN, with Löwdin's projections of the states", "program": "our DFT code", "known_error": "In our tests on 61 crystals, our DFT code and VASP agreed within 0.05 eV on a centre and 1 point on a share nine times in ten, but another choice of orbitals often changes a share by 10 to 60% of itself, and typically moves a centre by 0.1 eV, or by 0.3 for an early metal's d and 0.7 for a metal's p."}, "notes": ["Our DFT code projects the states on free atoms' orbitals, made orthogonal by Löwdin's method, and our own script averages over energy, so counts and shares are approximate.", "A shell's centre is the mean energy of the middle 80% of its filled states, over all its element's atoms, and its marks are the means around their 10% and 90% points. Its count includes its share of the bonds, so a formally empty shell has one too.", "What a shell has below the lowest energy that is counted, as in the 2s bands of N, O and F, is left out, so its count can be short.", "Energies are from the valence-band top, and states are counted down to −12 eV. A shell may have gaps between its marks, so its centre is a mean and needn't be a level. Weight in a distant band can pull a mark far out, and the centre too.", "The shares of the highest filled and the lowest empty state are means over any states that are degenerate with them. Those within 0.3 eV can differ, since a flatter band nearby can outweigh that state.", "The rest of the states lies in shells that aren't named, such as most elements' outer s, or in no orbital, as between the atoms. Most metals' empty p shells aren't projected on, so their neighbours' counts and shares take in part of that weight.", "The empty d shells of Sr and Ca are projected on for the shares, and not for the counts.", "The d shells of Sr and Ca are wide enough to take in part of the neighbours' states, so their weight in the filled states can be too high.", "These states are calculated without spin–orbit coupling, which would split Pt 5d.", "The remaining notes are on the crystal's structure and ground state.", "In our tests on compounds of Rh, Ir, Pd, Pt or Au with oxygen or a halogen, the gap in r²SCAN was typically 30 to 50% narrower than HSE06's, which may itself be too wide."], "values": {"filled_shells": {"Pt 5d": {"electrons_per_atom": 7.7, "centre_eV": -3.71, "lower_mark_eV": -5.3, "upper_mark_eV": -0.3}, "O 2p": {"electrons_per_atom": 5.2, "centre_eV": -2.43, "lower_mark_eV": -5.0, "upper_mark_eV": -0.8}}, "shares_within_0.3_eV_of_the_valence_band_top_percent": {"O 2p": 58, "Pt 5d": 36, "Sr 4d": 3, "Ca 3d": 1, "the rest": 3}, "shares_within_0.3_eV_of_the_conduction_band_bottom_percent": {"Pt 5d": 43, "O 2p": 39, "Sr 4d": 8, "the rest": 9}, "shares_of_the_highest_filled_state_percent": {"O 2p": 66, "Pt 5d": 31, "Sr 4d": 1, "the rest": 2}, "shares_of_the_lowest_empty_state_percent": {"Pt 5d": 46, "O 2p": 37, "Sr 4d": 9, "the rest": 8}}, "structure": {"cell": {"a": 9.743, "c": 11.711}, "sites": [["Sr", "3a", 0, 0, 0], ["Sr", "9d", 0.3672, 0, 0], ["Sr", "9e", 0.635, 0, 0.5], ["Ca", "3b", 0, 0, 0.5], ["Pt", "6c", 0, 0, 0.2536], ["O", "18f", 0.0256, 0.1838, 0.1513], ["O", "18f", 0.0254, 0.8441, 0.6425]], "relaxed_in": "r²SCAN", "starting_structure": "a guess, made by putting other elements into another crystal's structure, and relaxing or resizing it with learned potentials"}, "ground_state": {"method": "r²SCAN", "program": "our DFT code", "energy_above_hull_meV_per_atom": 2, "magnetic_order": "none"}, "run_times": {"this_property": ["Our DFT code, r²SCAN single point with density of states, 2 runs (22 atoms, 4×4×4 k-mesh, 8×8×8 k-mesh for the density of states): 45 s each on 16 vCPUs (AMD EPYC).", "Of these, the runs added for the analysis of the shells (methods run: r²SCAN) used 12 vCPU-minutes.", "Of these, the runs added for the analysis of the band edges (methods run: r²SCAN) used 12 vCPU-minutes.", "A calculation may also rest on runs that weren't added for it."]}}